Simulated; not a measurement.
{"formula": "SrPdBi", "space_group": "P6_3/mmc", "property": "a calculation that gave no result", "of": {"calculation": "the spins' linear response", "settings": {"transition": "Curie", "functional": "r2SCAN"}}, "method": {"name": "the spins' linear response, for the crystal as relaxed in r²SCAN+rVV10", "program": "dft"}, "caution": "The crystal's structure or ground state is in some doubt; see the notes after the results.", "structure": {"cell": {"a": 4.652, "c": 9.061}, "sites": [["Sr", "2a", 0, 0, 0], ["Pd", "2c", "1/3", "2/3", 0.25], ["Bi", "2d", "1/3", "2/3", 0.75]], "relaxed_in": "r²SCAN+rVV10", "starting_structure": "a guess, made by putting other elements into another crystal's structure, and relaxing or resizing it with learned potentials"}, "ground_state": {"method": "r²SCAN+rVV10", "program": "dft", "energy_above_hull_meV_per_atom": 41, "magnetic_order": "ferromagnetic", "kind_of_order_is_decided_in_this_method": false}, "notes_on_the_results": {"notes": ["The calculation in r²SCAN gave no ordering temperature. On the response's finer mesh some of its spins lose over half of their moment, which makes it another magnetic state, so there are no values.", "The remaining notes are on the crystal's structure and ground state.", "The crystal lies 41 meV per atom above another structure of this formula, one built by analogy with a form of CaPdBi, in space group Pnma.", "The magnetic order is undecided, since the lowest states are too close to rank with confidence. DFT often gives a metal weak moments that the real one lacks, so this one's may not be real."]}, "run_times": {"this_calculation": ["r²SCAN single point (6 atoms, 108 k-points, spin-polarised, light settings): 7 s on 4 vCPUs (Intel Xeon).", "r²SCAN single point with exchange couplings (6 atoms, 726 k-points, spin-polarised): 10 min on 16 vCPUs (Intel Xeon).", "Together these used 2.7 vCPU-hours."]}}